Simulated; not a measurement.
{"material": "Cmcm FeAl₆(111) on I4₁/amd TaBO₄(110)", "family": "metals on semiconductors and insulators", "design": {"substrate": "TaBO4", "film": "FeAl6", "fit": 1}, "method": "One abrupt interface between two stoichiometric slabs in vacuum, at 0 K, with the film strained to the substrate. Indices are on the axes of each space group's standard setting. Each crystal was relaxed beforehand in r²SCAN+rVV10 in VASP. The learned potential PET-MAD ranked its faces and endings, and with D3 chose the arrangement, and but for magnetic metals and some other magnets set the film's thinning and inner displacements and each slab's far face, which DFT holds as they are. r²SCAN+rVV10 in our DFT code (PAW, 480 eV, dipole correction) relaxed up to 6 Å on each side of the interface, and the same atoms of each slab alone, for up to three pairs of endings. The values are those of the pair with the highest work of separation less the cost of its two cuts, which is the potential's less what the bare slabs gain in DFT. Band edges are those of the unstrained bulk crystals in HSE06, plus any spin–orbit shift from r²SCAN in VASP, lined up by the atoms' potentials in each slab's middle, and followed to the interface along any field there.", "check_against_measurements": {"summary": "The barriers were compared with published measurements on 249 pairs, whatever face was measured and with a pair's two barriers related by its measured gap, and were 0.45 eV off for electrons and 0.53 for holes (root mean square), with the largest misses on wide gaps. Their differences between two substrates under one metal beat predicting none, though for electrons only narrowly without the gaps of over 5 eV, but those between two metals on one substrate didn't: they were 0.44 eV off against 0.38, though 70% of those measured at 0.2 eV or more had the right sign. The works were compared with those of 62 pairs, mostly from liquid drops on ceramics or glass and then raised by 28% (the median by which the solid metals' calculated surface energies exceed their liquids' measured surface tensions), and were 0.76 J/m² too high on average, most of all on nitrides, SiC and diamond, and their differences were worse than predicting none (1.04 against 0.54 J/m²). The dipole is unchecked. Where two metals' barriers were calculated to differ by 0.65 eV or more, the measured difference was typically a third of that, so a ranking of metals is the calculation's, and may not hold in real contacts. The 25 electron barriers that were calculated at 0.6 eV or less, with 1.5 eV or more for holes, were 0.5 eV too low on average. About a fifth of the library was added after this comparison: most of its magnets, ordered alloys and semimetals, every crystal of over 24 atoms, and those with Pr, Nd or a noble gas. Eleven electron barriers with those metals, seven of them Cr's, were then 0.77 eV off, or 0.43 without Cr on BN, which was 2.2 eV too low. Three more were stopped unfinished.", "properties": {"electron barrier": {"bar": "missed, with an error in a change of substrate of 0.63 eV, against a bar of 0.40 and 1.31 for predicting no change", "least_change_taken_as_resolved": "0.65 eV"}, "hole barrier": {"bar": "missed, with an error in a change of substrate of 0.80 eV, against a bar of 0.40 and 1.71 for predicting no change", "least_change_taken_as_resolved": "0.8 eV"}}, "failed": {"a barrier's change between two metals on one substrate": "an error of 0.44 eV, against a bar of 0.40 and 0.38 for predicting no change", "work of separation": "an error in a change of 1.04 J/m², against a bar of 0.45 and 0.54 for predicting no change"}}, "known_limit": "Against measurements of liquid metals on crystals with a gap, this method's works of separation did worse than predicting no change. They are those of ideal, clean faces, and can be many times the measured ones, above all on diamond, SiC and nitrides.", "warnings": ["Nothing tests how far the two crystals would react in time, or whether this interface could be grown. Other faces, endings or oxygen contents can give very different values."], "caution": "Some of these results are doubtful; see the notes after them.", "substrate": {"formula": "TaBO4", "space_group": "I4_1/amd", "lattice_lengths_A": [6.203, 6.203, 5.486], "face": "(110)", "cells_in_the_ending": 1, "outer_planes_before_relaxing": "O₂, TaB at 0.8 Å, O₂ at 1.6 Å, O₂ at 2.2 Å", "on_the_relaxed_bare_face": "each element's outermost atom lies at a depth of 0.0 Å for O, 0.9 Å for B and 1.4 Å for Ta", "hse06_gap_eV": 5.29, "r2scan_rvv10_gap_without_spin_orbit_coupling_eV": 4.11, "spin_orbit_coupling_included": true, "bare_ionisation_energy_eV": 9.73, "bare_electron_affinity_eV": 4.43}, "film": {"formula": "FeAl6", "space_group": "Cmcm", "lattice_lengths_A": [7.368, 6.39, 8.665], "face": "(111)", "cells_in_the_ending": 1, "outer_planes_before_relaxing": "Al₂, FeAl₂ at 0.5 Å, Al at 0.8 Å, Al at 1.3 Å", "on_the_relaxed_bare_face": "each element's outermost atom lies at a depth of 0.0 Å for Al and 0.7 Å for Fe", "note": "The lattice lengths are the unstrained crystal's, and the bare levels the strained film's.", "bare_work_function_eV": 4.41}, "fit": "2 cells of FeAl₆(111) on 4 of TaBO₄(110), with [1-10] along [1-13], in 96.3 Å² and 276 atoms; the film is strained by +4.1% and −4.4% in the plane and +0.1% along its normal", "values": {"electron_barrier_eV": 0.81, "hole_barrier_eV": 4.48, "work_of_separation_J_per_m2": 1.29, "shortest_distance_across_A": 1.78, "interface_dipole_eV": -0.83}, "standard_errors": {}, "definitions": {"electron_barrier_eV": "The substrate's conduction edge less the Fermi level.", "hole_barrier_eV": "The Fermi level less the substrate's valence edge.", "work_of_separation_J_per_m2": "The energy to part the interface into two relaxed slabs, with the film still strained.", "shortest_distance_across_A": "The shortest distance between an atom of the substrate and one of the film.", "interface_dipole_eV": "How far joining raises the film's levels against the substrate's, from where a common vacuum level puts them."}, "search": ["the learned potential PET-MAD, with D3's dispersion, relaxed 32 placings, and has a work of separation of 1.58 J/m² for this one", "TaBO₄ ends, before relaxing and in one cell of its face, in O₂, TaB at 0.8 Å, O₂ at 1.6 Å, O₂ at 2.2 Å", "FeAl₆ ends, before relaxing and in one cell of its face, in Al₂, FeAl₂ at 0.5 Å, Al at 0.8 Å, Al at 1.3 Å"], "other_endings": [], "bonding": "shortest distance across 1.78 Å (Al–O, the film's atom first); contacts within 1.17 times their covalent radii and 0.7 Å of both atoms' shortest: Al–O 8.3 per nm² at 1.78–1.98 Å, Fe–O 1.0 per nm² at 2.00 Å, Al–Ta 3.1 per nm² at 2.79–3.09 Å, Fe–Ta 1.0 per nm² at 3.02 Å", "structure": {"cell_A": [[0.645, 9.303, 0.0], [-10.347, 0.0, 0.0], [0.0, 0.0, 43.2]], "symbols": "O O Ta B O O O O Ta B O O O O Ta B O O O O Ta B O O O O Ta B O O O O Ta B O O O O Ta B O O O O Ta B O O O O Ta B O O O O Ta B O O O O Ta B O O O O Ta B O O O O Ta B O O O O Ta B O O O O Ta B O O O O Ta B O O O O Ta B O O O O Ta B O O O O Ta B O O O O Ta B O O O O Ta B O O O O Ta B O O O O Ta B O O O O Ta B O O O O Ta B O O O O Ta B O O O O Ta B O O O O Ta B O O O O Ta B O O O O Ta B O O O O Ta B O O O O Ta B O O Al Al Al Al Fe Al Al Al Al Fe Al Al Al Al Al Al Al Al Fe Al Al Al Al Fe Al Al Al Al Al Al Al Al Fe Al Al Al Al Fe Al Al Al Al Al Al Al Al Fe Al Al Al Al Fe Al Al Al Al Al Al Al Al Fe Al Al Al Al Fe Al Al Al Al Al Al Al Al Fe Al Al Al Al Fe Al Al Al Al", "substrate_atoms": 192, "positions_from_the_learned_potential_A": [[-1.28, 1.04, 6.73], [-6.14, 3.6, 6.72], [-2.59, 0.0, 7.71], [-6.3, 2.32, 7.45], [-2.37, 2.05, 8.34], [-5.07, 2.61, 8.35], [-3.98, 0.38, 9.05], [-3.46, 4.28, 9.06], [-3.72, 2.33, 9.81], [-5.17, 0.0, 9.84], [-5.32, 1.22, 10.61], [-2.11, 3.43, 10.61], [-4.7, 3.43, 11.22], [-2.74, 1.23, 11.22], [-6.31, 2.33, 12.01], [-2.59, 0.0, 12.01], [-6.03, 4.25, 12.79], [-1.41, 0.4, 12.79], [-2.54, 2.72, 13.42], [-4.89, 1.93, 13.42], [-5.17, 0.0, 14.2], [-3.72, 2.33, 14.2], [-3.88, 3.56, 14.99], [-3.56, 1.09, 14.99], [-0.98, 1.09, 15.61], [-6.46, 3.56, 15.61], [-2.59, 0.0, 16.39], [-6.31, 2.33, 16.39], [-2.31, 1.93, 17.18], [-5.13, 2.72, 17.18], [-4.0, 0.4, 17.8], [-3.44, 4.25, 17.8], [-3.72, 2.33, 18.59], [-5.17, 0.0, 18.59], [-5.33, 1.22, 19.38], [-2.11, 3.43, 19.39], [-4.68, 3.42, 20.04], [-2.75, 1.21, 20.02], [-6.29, 2.31, 20.76], [-1.92, 9.29, 20.8], [-6.01, 4.24, 21.62], [-1.43, 0.42, 21.62], [-2.55, 2.76, 22.2], [-4.93, 1.91, 22.26], [-4.46, 9.27, 22.95], [-3.73, 2.35, 22.99], [-3.92, 3.57, 23.78], [-3.48, 1.13, 23.75], [-3.54, 5.69, 6.73], [-8.41, 8.25, 6.72], [-4.85, 4.65, 7.71], [-8.57, 6.98, 7.45], [-4.64, 6.7, 8.34], [-7.34, 7.26, 8.35], [-6.25, 5.03, 9.05], [-5.72, 8.93, 9.06], [-5.98, 6.98, 9.81], [-7.44, 4.65, 9.84], [-7.59, 5.88, 10.61], [-4.38, 8.08, 10.61], [-6.96, 8.08, 11.22], [-5.0, 5.88, 11.22], [-8.57, 6.98, 12.01], [-4.85, 4.65, 12.01], [-8.29, 8.9, 12.79], [-3.68, 5.05, 12.79], [-4.81, 7.38, 13.42], [-7.16, 6.58, 13.42], [-7.44, 4.65, 14.2], [-5.98, 6.98, 14.2], [-6.14, 8.21, 14.99], [-5.83, 5.75, 14.99], [-3.24, 5.75, 15.61], [-8.73, 8.21, 15.61], [-4.85, 4.65, 16.39], [-8.57, 6.98, 16.39], [-4.57, 6.58, 17.18], [-7.39, 7.38, 17.18], [-6.26, 5.05, 17.8], [-5.7, 8.9, 17.8], [-5.98, 6.98, 18.59], [-7.44, 4.65, 18.59], [-7.6, 5.88, 19.38], [-4.37, 8.08, 19.4], [-6.96, 8.09, 20.01], [-5.02, 5.87, 20.04], [-8.57, 7.01, 20.74], [-4.85, 4.65, 20.82], [-8.25, 8.91, 21.62], [-3.69, 5.05, 21.63], [-4.78, 7.31, 22.3], [-7.21, 6.6, 22.19], [-7.52, 4.65, 22.86], [-6.06, 6.98, 23.02], [-6.19, 8.27, 23.7], [-6.06, 5.74, 23.86], [-6.45, 1.04, 6.73], [-0.97, 3.6, 6.72], [-7.76, 0.0, 7.71], [-1.13, 2.32, 7.45], [-7.55, 2.05, 8.34], [0.1, 2.61, 8.35], [-9.16, 0.38, 9.05], [-8.63, 4.28, 9.06], [-8.89, 2.33, 9.81], [-0.0, 0.0, 9.84], [-0.15, 1.22, 10.61], [-7.29, 3.43, 10.61], [-9.87, 3.43, 11.22], [-7.91, 1.23, 11.22], [-1.13, 2.33, 12.01], [-7.76, 0.0, 12.01], [-0.85, 4.25, 12.79], [-6.58, 0.4, 12.79], [-7.72, 2.72, 13.42], [-10.07, 1.93, 13.42], [0.0, 0.0, 14.2], [-8.89, 2.33, 14.2], [-9.05, 3.56, 14.99], [-8.74, 1.09, 14.99], [-6.15, 1.09, 15.61], [-1.29, 3.56, 15.61], [-7.76, 0.0, 16.39], [-1.13, 2.33, 16.39], [-7.48, 1.93, 17.18], [0.04, 2.72, 17.18], [-9.17, 0.4, 17.8], [-8.61, 4.25, 17.8], [-8.89, 2.33, 18.59], [0.0, 0.0, 18.59], [-0.16, 1.22, 19.39], [-7.28, 3.43, 19.39], [-9.87, 3.42, 20.02], [-7.91, 1.22, 20.02], [-1.14, 2.32, 20.78], [-7.74, 0.01, 20.81], [-0.82, 4.25, 21.6], [-6.57, 0.4, 21.6], [-7.72, 2.73, 22.15], [-10.1, 1.91, 22.26], [-9.68, 9.28, 22.97], [-8.88, 2.38, 22.94], [-9.08, 3.59, 23.7], [-8.66, 1.18, 23.78], [-8.72, 5.69, 6.73], [-3.23, 8.25, 6.72], [0.32, 4.65, 7.71], [-3.4, 6.98, 7.45], [-9.81, 6.7, 8.34], [-2.17, 7.26, 8.35], [-1.08, 5.03, 9.05], [-0.55, 8.93, 9.06], [-0.81, 6.98, 9.81], [-2.27, 4.65, 9.84], [-2.41, 5.88, 10.61], [-9.55, 8.08, 10.61], [-1.79, 8.08, 11.22], [0.17, 5.88, 11.22], [-3.4, 6.98, 12.01], [-10.02, 4.65, 12.01], [-3.12, 8.9, 12.79], [-8.85, 5.05, 12.79], [0.37, 7.38, 13.42], [-1.98, 6.58, 13.42], [-2.26, 4.65, 14.2], [-0.81, 6.98, 14.2], [-0.97, 8.21, 14.99], [-0.65, 5.75, 14.99], [-8.41, 5.75, 15.61], [-3.55, 8.21, 15.61], [-10.02, 4.65, 16.39], [-3.4, 6.98, 16.39], [-9.75, 6.58, 17.18], [-2.22, 7.38, 17.18], [-1.09, 5.05, 17.8], [-0.53, 8.9, 17.8], [-0.81, 6.98, 18.59], [-2.26, 4.65, 18.59], [-2.43, 5.87, 19.39], [-9.54, 8.09, 19.38], [-1.77, 8.06, 20.04], [0.14, 5.88, 19.99], [-3.41, 6.96, 20.78], [0.3, 4.66, 20.76], [-3.09, 8.87, 21.6], [-8.89, 5.09, 21.55], [0.35, 7.45, 22.14], [-2.0, 6.57, 22.25], [-2.23, 4.66, 22.94], [-0.79, 7.02, 22.96], [-1.0, 8.26, 23.75], [-0.42, 5.88, 23.74], [-8.04, 8.06, 36.48], [-0.47, 4.97, 36.39], [-3.21, 6.05, 36.23], [-4.58, 8.46, 36.34], [-8.49, 5.7, 35.82], [-6.05, 6.21, 36.21], [0.09, 7.19, 35.19], [-2.23, 8.33, 35.12], [-6.82, 4.55, 34.36], [-4.32, 5.0, 34.18], [-7.91, 6.95, 33.96], [-9.66, 4.8, 33.81], [-1.94, 5.99, 33.72], [-4.57, 7.34, 33.74], [-0.05, 7.44, 32.36], [-2.94, 4.14, 32.28], [-5.49, 5.49, 32.04], [-6.87, 7.97, 31.93], [-0.54, 5.1, 31.69], [-8.33, 5.76, 31.55], [-2.34, 6.51, 31.02], [-4.6, 7.77, 30.67], [-8.97, 8.5, 30.18], [-6.73, 4.53, 30.0], [-0.08, 6.3, 29.77], [-1.79, 4.12, 29.68], [-4.34, 5.46, 29.45], [-6.9, 6.84, 29.35], [-2.4, 6.93, 28.0], [-5.02, 8.3, 28.0], [-7.97, 4.87, 27.89], [-9.46, 7.35, 27.77], [-2.94, 4.57, 27.56], [-0.44, 5.11, 27.32], [-4.76, 5.95, 26.82], [-7.14, 7.21, 26.61], [-1.01, 8.04, 25.62], [-8.97, 8.56, 25.91], [-2.43, 5.76, 25.48], [-3.78, 8.08, 25.52], [-6.68, 4.95, 25.45], [-9.48, 6.22, 25.07], [-8.36, 3.41, 36.48], [-0.79, 0.31, 36.39], [-3.53, 1.4, 36.23], [-4.9, 3.81, 36.34], [-8.81, 1.05, 35.82], [-6.37, 1.56, 36.21], [-0.23, 2.54, 35.19], [-2.55, 3.68, 35.12], [-6.5, 9.2, 34.36], [-4.64, 0.35, 34.18], [-8.23, 2.3, 33.96], [-9.98, 0.15, 33.81], [-2.27, 1.34, 33.72], [-4.89, 2.69, 33.74], [-0.37, 2.79, 32.36], [-2.62, 8.8, 32.28], [-5.81, 0.84, 32.04], [-7.2, 3.32, 31.93], [-0.87, 0.45, 31.69], [-8.65, 1.11, 31.55], [-2.67, 1.86, 31.02], [-4.92, 3.12, 30.67], [-9.29, 3.85, 30.16], [-6.41, 9.19, 29.98], [-0.38, 1.65, 29.74], [-1.52, 8.82, 29.65], [-4.68, 0.87, 29.36], [-7.26, 2.19, 29.31], [-2.74, 2.27, 27.98], [-5.3, 3.53, 28.03], [-8.34, 0.24, 27.83], [-9.66, 2.74, 27.69], [-2.66, 9.28, 27.4], [-0.83, 0.46, 27.36], [-5.17, 1.16, 26.37], [-7.26, 2.52, 26.41], [-1.3, 3.41, 25.62], [-8.98, 3.94, 25.69], [-2.73, 1.2, 25.39], [-4.18, 3.61, 25.58], [-6.97, 9.3, 24.9], [-9.71, 1.54, 25.36]], "relaxed_positions_A": [[-1.28, 1.04, 6.73], [-6.14, 3.6, 6.72], [-2.59, 0.0, 7.71], [-6.3, 2.32, 7.45], [-2.37, 2.05, 8.34], [-5.07, 2.61, 8.35], [-3.98, 0.38, 9.05], [-3.46, 4.28, 9.06], [-3.72, 2.33, 9.81], [-5.17, 0.0, 9.84], [-5.32, 1.22, 10.61], [-2.11, 3.43, 10.61], [-4.7, 3.43, 11.22], [-2.74, 1.23, 11.22], [-6.31, 2.33, 12.01], [-2.59, 0.0, 12.01], [-6.03, 4.25, 12.79], [-1.41, 0.4, 12.79], [-2.54, 2.72, 13.42], [-4.89, 1.93, 13.42], [-5.17, 0.0, 14.2], [-3.72, 2.33, 14.2], [-3.88, 3.56, 14.99], [-3.56, 1.09, 14.99], [-0.98, 1.09, 15.61], [-6.46, 3.56, 15.61], [-2.59, 0.0, 16.39], [-6.31, 2.33, 16.39], [-2.31, 1.93, 17.18], [-5.13, 2.72, 17.18], [-4.0, 0.4, 17.8], [-3.44, 4.25, 17.8], [-3.72, 2.33, 18.59], [-5.17, 0.0, 18.59], [-5.33, 1.23, 19.37], [-2.11, 3.42, 19.37], [-4.68, 3.42, 20.02], [-2.75, 1.22, 20.01], [-6.28, 2.31, 20.77], [-1.92, 9.3, 20.8], [-6.01, 4.24, 21.6], [-1.43, 0.42, 21.6], [-2.52, 2.75, 22.2], [-4.92, 1.93, 22.26], [-4.44, 9.27, 22.96], [-3.71, 2.36, 22.99], [-3.87, 3.58, 23.79], [-3.48, 1.12, 23.75], [-3.54, 5.69, 6.73], [-8.41, 8.25, 6.72], [-4.85, 4.65, 7.71], [-8.57, 6.98, 7.45], [-4.64, 6.7, 8.34], [-7.34, 7.26, 8.35], [-6.25, 5.03, 9.05], [-5.72, 8.93, 9.06], [-5.98, 6.98, 9.81], [-7.44, 4.65, 9.84], [-7.59, 5.88, 10.61], [-4.38, 8.08, 10.61], [-6.96, 8.08, 11.22], [-5.0, 5.88, 11.22], [-8.57, 6.98, 12.01], [-4.85, 4.65, 12.01], [-8.29, 8.9, 12.79], [-3.68, 5.05, 12.79], [-4.81, 7.38, 13.42], [-7.16, 6.58, 13.42], [-7.44, 4.65, 14.2], [-5.98, 6.98, 14.2], [-6.14, 8.21, 14.99], [-5.83, 5.75, 14.99], [-3.24, 5.75, 15.61], [-8.73, 8.21, 15.61], [-4.85, 4.65, 16.39], [-8.57, 6.98, 16.39], [-4.57, 6.58, 17.18], [-7.39, 7.38, 17.18], [-6.26, 5.05, 17.8], [-5.7, 8.9, 17.8], [-5.98, 6.98, 18.59], [-7.44, 4.65, 18.59], [-7.6, 5.89, 19.36], [-4.37, 8.07, 19.38], [-6.95, 8.08, 20.0], [-5.02, 5.88, 20.02], [-8.58, 7.01, 20.75], [-4.85, 4.65, 20.81], [-8.25, 8.91, 21.6], [-3.69, 5.06, 21.6], [-4.79, 7.32, 22.27], [-7.22, 6.61, 22.18], [-7.51, 4.65, 22.87], [-6.05, 7.0, 23.02], [-6.17, 8.29, 23.7], [-6.05, 5.77, 23.84], [-6.45, 1.04, 6.73], [-0.97, 3.6, 6.72], [-7.76, 0.0, 7.71], [-1.13, 2.32, 7.45], [-7.55, 2.05, 8.34], [0.1, 2.61, 8.35], [-9.16, 0.38, 9.05], [-8.63, 4.28, 9.06], [-8.89, 2.33, 9.81], [-0.0, 0.0, 9.84], [-0.15, 1.22, 10.61], [-7.29, 3.43, 10.61], [-9.87, 3.43, 11.22], [-7.91, 1.23, 11.22], [-1.13, 2.33, 12.01], [-7.76, 0.0, 12.01], [-0.85, 4.25, 12.79], [-6.58, 0.4, 12.79], [-7.72, 2.72, 13.42], [-10.07, 1.93, 13.42], [0.0, 0.0, 14.2], [-8.89, 2.33, 14.2], [-9.05, 3.56, 14.99], [-8.74, 1.09, 14.99], [-6.15, 1.09, 15.61], [-1.29, 3.56, 15.61], [-7.76, 0.0, 16.39], [-1.13, 2.33, 16.39], [-7.48, 1.93, 17.18], [0.04, 2.72, 17.18], [-9.17, 0.4, 17.8], [-8.61, 4.25, 17.8], [-8.89, 2.33, 18.59], [0.0, 0.0, 18.59], [-0.16, 1.23, 19.37], [-7.28, 3.43, 19.37], [-9.86, 3.42, 20.0], [-7.91, 1.23, 20.0], [-1.13, 2.32, 20.79], [-7.74, 0.01, 20.8], [-0.8, 4.23, 21.59], [-6.58, 0.42, 21.58], [-7.7, 2.74, 22.15], [-10.09, 1.89, 22.23], [-9.67, 9.26, 23.0], [-8.88, 2.37, 22.92], [-9.08, 3.59, 23.66], [-8.66, 1.19, 23.77], [-8.72, 5.69, 6.73], [-3.23, 8.25, 6.72], [0.32, 4.65, 7.71], [-3.4, 6.98, 7.45], [-9.81, 6.7, 8.34], [-2.17, 7.26, 8.35], [-1.08, 5.03, 9.05], [-0.55, 8.93, 9.06], [-0.81, 6.98, 9.81], [-2.27, 4.65, 9.84], [-2.41, 5.88, 10.61], [-9.55, 8.08, 10.61], [-1.79, 8.08, 11.22], [0.17, 5.88, 11.22], [-3.4, 6.98, 12.01], [-10.02, 4.65, 12.01], [-3.12, 8.9, 12.79], [-8.85, 5.05, 12.79], [0.37, 7.38, 13.42], [-1.98, 6.58, 13.42], [-2.26, 4.65, 14.2], [-0.81, 6.98, 14.2], [-0.97, 8.21, 14.99], [-0.65, 5.75, 14.99], [-8.41, 5.75, 15.61], [-3.55, 8.21, 15.61], [-10.02, 4.65, 16.39], [-3.4, 6.98, 16.39], [-9.75, 6.58, 17.18], [-2.22, 7.38, 17.18], [-1.09, 5.05, 17.8], [-0.53, 8.9, 17.8], [-0.81, 6.98, 18.59], [-2.26, 4.65, 18.59], [-2.43, 5.88, 19.37], [-9.54, 8.08, 19.36], [-1.77, 8.06, 20.01], [0.14, 5.88, 19.98], [-3.41, 6.95, 20.79], [0.31, 4.65, 20.76], [-3.09, 8.87, 21.59], [-8.88, 5.1, 21.53], [0.35, 7.45, 22.13], [-2.01, 6.57, 22.22], [-2.21, 4.66, 22.96], [-0.81, 7.03, 22.95], [-1.01, 8.25, 23.75], [-0.46, 5.86, 23.71], [-8.08, 8.06, 36.51], [-0.51, 4.96, 36.41], [-3.25, 6.05, 36.26], [-4.62, 8.46, 36.37], [-8.52, 5.7, 35.85], [-6.08, 6.21, 36.24], [0.06, 7.19, 35.22], [-2.26, 8.33, 35.15], [-6.86, 4.55, 34.39], [-4.35, 5.0, 34.2], [-7.95, 6.95, 33.99], [-9.7, 4.79, 33.84], [-1.98, 5.99, 33.75], [-4.61, 7.33, 33.76], [-0.08, 7.44, 32.38], [-2.97, 4.14, 32.31], [-5.53, 5.49, 32.07], [-6.91, 7.97, 31.96], [-0.58, 5.1, 31.72], [-8.36, 5.76, 31.58], [-2.38, 6.51, 31.05], [-4.64, 7.77, 30.69], [-9.0, 8.5, 30.16], [-6.77, 4.52, 29.99], [-0.12, 6.32, 29.78], [-1.82, 4.13, 29.69], [-4.4, 5.48, 29.46], [-6.95, 6.84, 29.36], [-2.45, 6.92, 28.06], [-5.05, 8.26, 28.01], [-7.98, 4.86, 27.86], [-9.43, 7.33, 27.76], [-2.97, 4.57, 27.58], [-0.46, 5.13, 27.33], [-4.77, 5.95, 26.82], [-7.12, 7.21, 26.59], [-1.04, 8.03, 25.63], [-9.0, 8.54, 25.85], [-2.44, 5.77, 25.52], [-3.81, 8.08, 25.51], [-6.65, 4.94, 25.43], [-9.53, 6.23, 25.08], [-8.4, 3.41, 36.51], [-0.83, 0.31, 36.41], [-3.57, 1.4, 36.26], [-4.94, 3.81, 36.37], [-8.85, 1.05, 35.85], [-6.4, 1.55, 36.24], [-0.27, 2.54, 35.22], [-2.59, 3.68, 35.15], [-6.53, 9.2, 34.39], [-4.68, 0.35, 34.2], [-8.27, 2.3, 33.99], [-10.02, 0.14, 33.84], [-2.3, 1.34, 33.75], [-4.93, 2.68, 33.76], [-0.41, 2.79, 32.38], [-2.65, 8.79, 32.31], [-5.85, 0.84, 32.07], [-7.23, 3.32, 31.96], [-0.9, 0.44, 31.72], [-8.69, 1.11, 31.58], [-2.7, 1.86, 31.05], [-4.96, 3.12, 30.69], [-9.33, 3.86, 30.14], [-6.45, 9.19, 29.99], [-0.4, 1.66, 29.78], [-1.55, 8.84, 29.69], [-4.73, 0.87, 29.38], [-7.34, 2.18, 29.35], [-2.8, 2.26, 27.98], [-5.33, 3.51, 28.06], [-8.35, 0.24, 27.81], [-9.68, 2.75, 27.69], [-2.66, 9.25, 27.42], [-0.83, 0.46, 27.39], [-5.19, 1.17, 26.42], [-7.29, 2.54, 26.38], [-1.32, 3.4, 25.63], [-8.99, 3.94, 25.63], [-2.76, 1.23, 25.41], [-4.25, 3.57, 25.58], [-6.98, 9.33, 24.9], [-9.76, 1.53, 25.37]], "largest_force_eV_per_A": 0.052}, "notes_on_the_results": {"warnings": ["Alone, the slab of TaBO₄ has rearranged, moving an atom of O by 1.4 Å. Its bare levels are that slab's, and the work is measured against it."]}, "run_times": ["structure search with the learned potential PET-MAD and D3 (276 atoms): 758 s on 16 vCPUs (AMD EPYC).", "r²SCAN+rVV10 potentials and edges of a bulk crystal in our DFT code (12 atoms): 7 s on 16 vCPUs (AMD EPYC).", "HSE06 band edges of a bulk crystal in our DFT code (12 atoms): 8 s on 16 vCPUs (AMD EPYC).", "r²SCAN+rVV10 relaxation of a slab in our DFT code, 3 runs (84 to 276 atoms): 78 to 559 s each on 16 vCPUs (AMD EPYC, Intel Xeon).", "r²SCAN+rVV10 single point of a slab in our DFT code (276 atoms): 399 s on 60 vCPUs (Intel Xeon).", "r²SCAN+rVV10 single point of a slab in our DFT code, 2 runs (84 to 192 atoms): 66 to 250 s each on 16 vCPUs (Intel Xeon)."]}